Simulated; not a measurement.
{"property": "how strain changes a point defect's energies", "host": "α-quartz", "formula": "SiO2", "defect": "an interstitial Li", "symbol": "Li_i", "method": "Plane-wave PAW DFT, in a supercell of 144 sites with one k-point away from Γ, Gaussian smearing of 0.01 eV and no symmetry, at 0 K and without vibrations, dispersion or spin–orbit coupling. Each charge starts from its own lowest site, structure and spin, which a search of many sites, rebonded shapes and random moves had found in r²SCAN and HSE06, without strain and with an older build. HSE06 relaxed the atoms to 0.005 eV/Å without strain, and to 0.01 at each strain of the series. DD-r²SCAN and r²SCAN each moved the atoms again, without strain. Each method has its own lattice and elastic constants, and its cutoff's middle is 510 eV in HSE06, 570 eV in DD-r²SCAN and 570 eV in r²SCAN. DD-r²SCAN is a dielectric-dependent global hybrid on r²SCAN, whose 41.7% of exact exchange is the inverse of r²SCAN's optical permittivity. G₀W₀ gives only the slope of the host's gap, on r²SCAN's orbitals and lattice and among 4×4×2 k-points, and warned that its gap or screening isn't converged. Each relaxed cell was searched for lower electronic states. A strained one starts from the unstrained structure and magnetic order, so another form may come lower under strain. Dipoles come from the stress less the perfect supercell's, averaged over the defect's own symmetry. Charged formation energies have Kumagai and Oba's correction, with r²SCAN's static permittivity and its slope in the strain. Their dipoles take the band edge's own slope, in place of the program's estimated offset.", "known_error": "Against measurements, and as a share of their mean size, HSE06 missed the volumes of 12 dopants in Si, Ge, GaAs and diamond by 20% on average, the pressure shifts of 16 levels in Si, Ge, GaAs and InP by 19%, and the traceless dipoles of 6 defects in Si and diamond by 26%, with every clear sign right. Most of those levels' shifts are largely the band's own. No other host was checked, and so no oxide or nitride.", "definitions": "Strain and stress are positive in tension. The conventional cell's a lies along x and its b in the plane of x and y, and tensors are listed as xx, yy, zz, yz, xz and xy. The elastic dipole is minus the formation energy's slope in the strain, with the atoms' chemical potentials fixed. The relaxation volume is that energy's slope in the pressure, where 1 Å³ is 6.24 meV/GPa. It's the crystal's change of volume at a fixed number of sites. An atom's listed neighbours are only its nearest, and may leave out bonds that are over about a tenth longer. A charged defect's values depend on where its electrons go, and have the Fermi level tied to the valence band's top unless they name the conduction band. Where a strain splits either edge, dipoles and slopes take its mean, while the series takes the highest valence state and the lowest conduction one. Under biaxial strain the crystal is a film on the named plane with a free face, and under uniaxial stress a bar along the named direction with free sides, both by linear elasticity. Slopes are for the printed orientation under each equivalent plane or direction. The series takes at each sign the one that lowers the energy most, as if the defect could turn. The values hold only for the printed form and its copies under the host's symmetry. Any form on an unlike site or along an unlike bond wasn't strained, though it can lie close in energy and have slopes of the other sign.", "notes": ["In this host relaxation volumes, and the slopes that follow from them, can depend on the supercell's size. In r²SCAN a larger supercell changed 5 of 14 tested states' relaxation volumes in this host by 12 to 26%.", "A charged state's volume from the pressure series' energies is rough in this host. A level that involves a strongly relaxed state can depend on the cell. ", "By the search it can also take the charge -1, at which it wasn't strained."], "host_crystal": {"space_group": "P3_221", "a_b_c_Å": {"HSE06": [4.982, 4.982, 5.467], "DD-r²SCAN": [4.904, 4.904, 5.392], "r²SCAN": [4.919, 4.919, 5.416]}, "volume_per_atom_Å3": {"HSE06": 13.06, "DD-r²SCAN": 12.48, "r²SCAN": 12.61}, "bulk_modulus_GPa": {"HSE06": 32, "DD-r²SCAN": 36, "r²SCAN": 38}, "elastic_constants_in_HSE06_GPa": {"C11": 87, "C12": -3, "C13": 7, "C14": 20, "C24": -20, "C33": 94, "C44": 55, "C56": 20, "C66": 45}, "band_gap_eV": {"HSE06": 7.7, "DD-r²SCAN": 10.63, "r²SCAN": 6.61}, "gap_under_pressure_meV_per_GPa": {"HSE06": 105.0, "DD-r²SCAN": 129.0, "r²SCAN": 93.1, "G₀W₀": 77.2}, "dipole_to_add_per_unit_charge_for_the_conduction_band_in_HSE06_eV": [3.5, 3.5, 3.0, 0.0, 0.0, 0.0]}, "states": [{"charge": 1, "net_spin_μB": 0, "structure_in_HSE06": {"point_group_within_0.1_Å": "2", "in_words": "One Li lies between the sites, with 4 O at 1.95 to 1.97 Å and 2 Si at 2.57 to 2.60 Å.", "nearest_atoms_Å": ["Li 0.00 0.00 0.00", "O -1.52 0.73 -1.01", "O 1.50 1.03 0.69", "O 1.50 -1.03 -0.71", "O -1.53 -0.73 1.01", "Si 2.57 0.00 -0.01", "Si -2.60 0.00 0.00"]}, "Bader_charges_and_volumes_in_HSE06": "Li +0.90 e and 3.2 Å³; the perfect host's O -1.68 e and 18.2 Å³; the perfect host's Si +3.35 e and 2.7 Å³", "elastic_dipole_eV": {"HSE06": [2.0, 0.3, 0.0, 0.6, 0.0, 0.0], "DD-r²SCAN": [1.9, 0.5, 0.2, 0.5, 0.0, 0.0], "r²SCAN": [2.0, 0.7, 0.4, 0.3, 0.0, 0.0]}, "relaxation_volume_Å3": {"HSE06": 4.0, "DD-r²SCAN": 4.1, "r²SCAN": 4.6}, "relaxation_volume_with_the_Fermi_level_at_the_conduction_band_Å3": {"HSE06": 20.9, "DD-r²SCAN": 24.7, "r²SCAN": 19.5}, "slopes_of_the_formation_energy": {"meV_per_%_of_biaxial_strain": {"(0 0 1)": {"HSE06": -23, "DD-r²SCAN": -24, "r²SCAN": -26}}, "meV_per_%_of_strain_under_uniaxial_stress": {"[1 0 0]": {"HSE06": -18, "DD-r²SCAN": -16, "r²SCAN": -17}, "[1 1 0], [0 1 0]": {"HSE06": -8, "DD-r²SCAN": -7, "r²SCAN": -8}}}}], "agreement_of_the_methods": "Each of the defect's volumes and slopes has 3 methods. Of the 4 that aren't close to zero, they agree on every sign, and their range is a median 11% of the largest size.", "series_in_HSE06": {"hydrostatic_pressure": {"volume_change_%": [-1.5, 0.0, 1.5], "pressure_GPa": [0.52, 0.0, -0.45], "band_gap_eV": [7.754, 7.702, 7.649], "charge_+1": {"change_in_formation_energy_meV": [12, 0, -7], "the_same_at_the_conduction_band_meV": [64, 0, -60], "mean_distance_from_Li_to_its_4_nearest_O_Å": [1.957, 1.96, 1.964]}}, "biaxial_strain_on_(0 0 1)": {"strain_%": [-2.0, -1.0, 0.0, 1.0, 2.0], "stress_GPa": [-1.82, -0.88, 0.0, 0.78, 1.53], "volume_change_per_unit_strain": 1.85, "band_gap_eV": [7.834, 7.768, 7.702, 7.633, 7.55], "rise_of_the_valence_top_beyond_its_mean_slope_meV": [-1, -1, 0, 4, 21], "charge_+1": {"change_in_formation_energy_meV": [46, 22, 0, -17, -18], "the_same_at_the_conduction_band_meV": [178, 88, 0, -86, -171], "mean_distance_from_Li_to_its_4_nearest_O_Å": [1.948, 1.955, 1.96, 1.966, 1.971]}}, "uniaxial_stress_along_[1 0 0]_unless_another_is_named": {"strain_%": [-1.0, 0.0, 1.0], "stress_GPa": [-0.8, 0.0, 0.8], "volume_change_per_unit_strain": 0.89, "band_gap_eV": [7.733, 7.702, 7.657], "rise_of_the_valence_top_beyond_its_mean_slope_meV": [0, 0, 13], "charge_+1": {"direction": ["[1 1 0]", null, "[1 0 0]"], "change_in_formation_energy_meV": [7, 0, -4], "the_same_at_the_conduction_band_meV": [38, 0, -50], "mean_distance_from_Li_to_its_4_nearest_O_Å": [1.959, 1.96, 1.965]}}}, "run_times": ["HSE06 relaxation and search for lower states of the perfect supercell, in the DFT code (144 atoms): 24 s on one H200.", "HSE06 relaxation and search for lower states, in the DFT code (145 atoms): 29 s on one H200.", "HSE06 relaxations and searches for lower states under strain of the perfect supercell, in the DFT code, 2 runs (144 atoms): 36 to 37 s each on one H100.", "HSE06 relaxations and searches for lower states under strain of the perfect supercell, in the DFT code, 2 runs (144 atoms): 39 to 68 s each on one H200.", "HSE06 relaxations and searches for lower states under strain, in the DFT code (145 atoms): 141 s on one H200.", "DD-r²SCAN relaxation and search for lower states of the perfect supercell, in the DFT code (144 atoms): 47 s on one H200.", "DD-r²SCAN relaxation and search for lower states, in the DFT code (145 atoms): 46 s on one H200.", "r²SCAN relaxation and search for lower states of the perfect supercell, in the DFT code (144 atoms): 97 s on 8 vCPUs (AMD EPYC).", "r²SCAN relaxation and search for lower states, in the DFT code (145 atoms): 80 s on 8 vCPUs (AMD EPYC)."]}